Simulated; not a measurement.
{"series": "Substitutional Ti at the 1/2⟨111⟩ edge dislocation in bcc elements", "what_changes": "the host", "about": "These values are gathered from the members' own records, and the series may have further members that aren't given here. A pair of members is compared in the methods that have both. The methods disagree on it if two put it in opposite orders, each by more than any stated margin, and it's otherwise too close to tell if one is within that margin. Signs are counted likewise. A percentage is null where the mean size is within the margin. Agreement between methods doesn't show that they're right.", "quantities": [{"quantity": "the binding energy at the best place found, in eV (positive for attraction)", "methods_and_checks": ["Plane-wave PAW DFT, on periodic arrays of dislocations 1 to 4 nm apart. PBEsol relaxed the structures, or RPBE those of Fe, Co and Ni, and the other methods are single points. This kind of calculation narrowly missed its check against measurements. r²SCAN gave 9 of 13 bindings within a factor of 1.5 (median error 18%), while H in Al, N in Fe, O in Ta and Ag in Al were 36 to 70% too weak. Differences between like cases had 13 of 16 signs right, but a median error of 53%, where 50% was allowed. That covers only the hosts Al, Fe, Ni, Cu, Ag, Ta and W."], "members": [{"member": "Nb", "PBEsol": 0.3, "r²SCAN": 0.27, "RPBE": 0.25}, {"member": "Mo", "PBEsol": 0.1, "r²SCAN": 0.14, "RPBE": 0.14}, {"member": "Ta", "PBEsol": 0.35, "r²SCAN": 0.31, "RPBE": 0.28}, {"member": "W", "PBEsol": 0.21, "r²SCAN": 0.35, "RPBE": 0.29}], "agreement": {"margin": 0.03, "all methods": {"on_each_member's_sign": {"agree": 4, "disagree": 0}, "on_each_pair's_order": {"agree": 3, "disagree": 2, "too_close_to_tell": 1}}, "r²SCAN against PBEsol": {"on_each_member's_sign": {"agree": 4, "disagree": 0}, "on_each_pair's_order": {"agree": 4, "disagree": 2}, "mean_difference": 0.0275, "mean_absolute_difference_as_percent_of_the_mean_size": 26.0, "mean_absolute_difference_in_changes_between_members_as_percent_of_their_mean_size": 72.6}, "RPBE against PBEsol": {"on_each_member's_sign": {"agree": 4, "disagree": 0}, "on_each_pair's_order": {"agree": 3, "disagree": 1, "too_close_to_tell": 2}, "mean_difference": 0.0, "mean_absolute_difference_as_percent_of_the_mean_size": 25.0, "mean_absolute_difference_in_changes_between_members_as_percent_of_their_mean_size": 64.3}}}]}